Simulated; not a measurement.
{"formula": "Fr3Ag2Br7", "space_group": "I4/mmm", "property": "orbital make-up of the electronic states", "method": {"name": "r²SCAN+rVV10, with Löwdin's projections of the states", "program": "our DFT code", "known_error": "In our tests on 61 crystals, our DFT code and VASP agreed within 0.05 eV on a centre and 1 point on a share nine times in ten, but another choice of orbitals often changes a share by 10 to 60% of itself, and typically moves a centre by 0.1 eV, or by 0.3 for an early metal's d and 0.7 for a metal's p."}, "notes": ["Our DFT code projects the states on free atoms' orbitals, made orthogonal by Löwdin's method, and our own script averages over energy, so counts and shares are approximate.", "A shell's centre is the mean energy of the middle 80% of its filled states, over all its element's atoms, and its marks are the means around their 10% and 90% points. Its count includes its share of the bonds, so a formally empty shell has one too.", "Energies are from the Fermi level, and states are counted down to −12 eV, or −17 for Br 4p. A shell may have gaps between its marks, so its centre is a mean and needn't be a level. Weight in a distant band can pull a mark far out, and the centre too.", "Densities of states are of both spins, and are converged to about 5%, except beside narrow peaks and in dips. Those at the Fermi level are averaged over about 0.1 eV, so beside a steep edge they take in its tail.", "The empty d shell of Fr isn't projected on, though those of Ca, Sr and Ba are. So the other atoms' figures take in part of that weight, and can read up to about a fifth higher than they would beside one of those three.", "The rest of the states lies in shells that aren't named, such as most elements' outer s, or in no orbital, as between the atoms. Most metals' empty p shells aren't projected on, so their neighbours' counts and shares take in part of that weight.", "These states are calculated without spin–orbit coupling, which would split Br 4p.", "The remaining notes are on the crystal's structure and ground state.", "Nearly all the compounds of Fr from which the hull is built are copies of like elements' compounds, so a missing competing phase is likelier than usual."], "caution": "The crystal's structure or ground state is in some doubt; see the notes after the results.", "structure": {"cell": {"a": 5.426, "c": 28.367}, "sites": [["Fr", "2a", 0, 0, 0], ["Fr", "4e", 0, 0, 0.1814], ["Ag", "4e", 0, 0, 0.4055], ["Br", "2b", 0, 0, 0.5], ["Br", "4e", 0, 0, 0.3105], ["Br", "8g", 0, 0.5, 0.0917]], "relaxed_in": "r²SCAN+rVV10", "starting_structure": "a guess, made by putting other elements into another crystal's structure, with its cell estimated from like compounds, by learned potentials and a fit to DFT's volumes"}, "values": {"filled_shells": {"Ag 4d": {"electrons_per_atom": 9.6, "centre_eV": -3.64, "lower_mark_eV": -4.7, "upper_mark_eV": -1.6}, "Br 4p": {"electrons_per_atom": 5.6, "centre_eV": -1.79, "lower_mark_eV": -4.2, "upper_mark_eV": -0.8}}, "states_at_the_fermi_level_per_eV_per_atom": 0.19, "mean_states_per_eV_per_atom_in_ranges_from_the_fermi_level": {"−1.5 to 0 eV": 1.2, "−0.3 to 0 eV": 0.22, "0 to 0.3 eV": 0.22, "0 to 1.5 eV": 0.11}, "shares_at_the_fermi_level_percent": {"Br 4p": 70, "Ag 4d": 26, "the rest": 3}, "states_at_the_fermi_level_per_eV_per_atom_of_its_element": {"Ag 4d": 0.31, "Br 4p": 0.23}}, "ground_state": {"method": "r²SCAN+rVV10", "program": "our DFT code", "energy_above_hull_meV_per_atom": 9, "magnetic_order": "none"}, "notes_on_the_results": {"notes": ["Within 1.5 eV of the Fermi level the density of states, per eV and atom and averaged over about 0.1 eV, is highest (2.89) at the lower end of that range. Within 1.5 eV of the Fermi level it is lowest (0.000) at the upper end of that range.", "The remaining notes are on the crystal's structure and ground state.", "By the formula's charges, there are holes on its Ag or its anions, which r²SCAN+rVV10 may spread too far. So the real crystal may have moments or a gap, as most other salts with such holes do in our calculations."]}, "run_times": {"this_property": ["Our DFT code, r²SCAN+rVV10 single point with density of states (12 atoms, 7×7×7 k-mesh, 13×13×13 k-mesh for the density of states): 73 s on 16 vCPUs (Intel Xeon)."]}}